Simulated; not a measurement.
{"series": "Ordered monolayers: R = dodecyl; bare monoclinic WO₃(001); 3.69 molecules per nm²", "what_changes": "the head", "about": "These values are gathered from the members' own records, and the series may have further members that aren't given here. A pair of members is compared in the methods that have both. The methods disagree on it if two put it in opposite orders, each by more than any stated margin, and it's otherwise too close to tell if one is within that margin. Signs are counted likewise. A percentage is null where the mean size is within the margin. Agreement between methods doesn't show that they're right.", "quantities": [{"quantity": "the energy of the equation, per molecule, in eV", "methods_and_checks": ["Plane-wave PAW DFT in VASP 6.6.1, at 0 K with no vibrations. rev-vdW-DF2 relaxed the structures, and r²SCAN+rVV10, optB88-vdW and BEEF-vdW are single points on those. These calculations missed our marks against measured monolayers, as their changes of work function are off by 69 to 87%, mostly too negative, and their energies are unchecked. A second, harder search of 55 random layers found a packing over 0.1 eV lower for 3 of them, by up to 0.3 eV (16%). It moved their changes of work function, which depend strongly on the packing, by about 0.14 eV (12%) on average, and by up to 1.6 eV."], "members": [{"member": "R–COOH → RCOO* + H*", "note": "Protons moved as it relaxed. In each cell the molecules have given none to the face, where by the equation they give 2. The values are of the relaxed structure.", "rev-vdW-DF2": -2.22, "r²SCAN+rVV10": -2.32, "optB88-vdW": -2.74, "BEEF-vdW": -1.65}, {"member": "R–NH₂ → RNH₂*", "rev-vdW-DF2": -2.45, "r²SCAN+rVV10": -2.55, "optB88-vdW": -2.94, "BEEF-vdW": -1.79}, {"member": "R–OH → RO* + H*", "note": "Protons moved as it relaxed. In each cell the molecules have given none to the face, where by the equation they give 2. The values are of the relaxed structure.", "rev-vdW-DF2": -2.17, "r²SCAN+rVV10": -2.28, "optB88-vdW": -2.66, "BEEF-vdW": -1.59}, {"member": "R–PO(OH)₂ → RPO₃H* + H*", "note": "Protons moved as it relaxed. In each cell the molecules have given none to the face, where by the equation they give 2. The values are of the relaxed structure.", "rev-vdW-DF2": -2.8, "r²SCAN+rVV10": -2.93, "optB88-vdW": -3.34, "BEEF-vdW": -2.08}, {"member": "R–SH → RS* + H*", "note": "Protons moved as it relaxed. In each cell the molecules have given none to the face, where by the equation they give 2. The values are of the relaxed structure.", "rev-vdW-DF2": -1.84, "r²SCAN+rVV10": -1.9, "optB88-vdW": -2.33, "BEEF-vdW": -1.32}, {"member": "R–SO₃H → RSO₃* + H*", "note": "Protons moved as it relaxed. In each cell the molecules have given 1 to the face, where by the equation they give 2. The values are of the relaxed structure.", "rev-vdW-DF2": -2.22, "r²SCAN+rVV10": -2.38, "optB88-vdW": -2.79, "BEEF-vdW": -1.5}], "agreement": {"margin": 0.1, "all methods": {"on_each_member's_sign": {"agree": 6, "disagree": 0}, "on_each_pair's_order": {"agree": 12, "disagree": 0, "too_close_to_tell": 3}}, "r²SCAN+rVV10 against rev-vdW-DF2": {"on_each_member's_sign": {"agree": 6, "disagree": 0}, "on_each_pair's_order": {"agree": 12, "disagree": 0, "too_close_to_tell": 3}, "mean_difference": -0.11, "mean_absolute_difference_as_percent_of_the_mean_size": 4.8, "mean_absolute_difference_in_changes_between_members_as_percent_of_their_mean_size": 10.6}, "optB88-vdW against rev-vdW-DF2": {"on_each_member's_sign": {"agree": 6, "disagree": 0}, "on_each_pair's_order": {"agree": 12, "disagree": 0, "too_close_to_tell": 3}, "mean_difference": -0.517, "mean_absolute_difference_as_percent_of_the_mean_size": 22.6, "mean_absolute_difference_in_changes_between_members_as_percent_of_their_mean_size": 10.3}, "BEEF-vdW against rev-vdW-DF2": {"on_each_member's_sign": {"agree": 6, "disagree": 0}, "on_each_pair's_order": {"agree": 12, "disagree": 0, "too_close_to_tell": 3}, "mean_difference": 0.628, "mean_absolute_difference_as_percent_of_the_mean_size": 27.5, "mean_absolute_difference_in_changes_between_members_as_percent_of_their_mean_size": 27.1}}}, {"quantity": "the change of work function, in eV", "methods_and_checks": ["Plane-wave PAW DFT in VASP 6.6.1, at 0 K with no vibrations. rev-vdW-DF2 relaxed the structures, and r²SCAN+rVV10, optB88-vdW and BEEF-vdW are single points on those. These calculations missed our marks against measured monolayers, as their changes of work function are off by 69 to 87%, mostly too negative, and their energies are unchecked. A second, harder search of 55 random layers found a packing over 0.1 eV lower for 3 of them, by up to 0.3 eV (16%). It moved their changes of work function, which depend strongly on the packing, by about 0.14 eV (12%) on average, and by up to 1.6 eV."], "members": [{"member": "R–COOH → RCOO* + H*", "note": "Protons moved as it relaxed. In each cell the molecules have given none to the face, where by the equation they give 2. The values are of the relaxed structure.", "rev-vdW-DF2": -1.91, "r²SCAN+rVV10": -1.96, "optB88-vdW": -1.92, "BEEF-vdW": -1.9}, {"member": "R–NH₂ → RNH₂*", "rev-vdW-DF2": -1.99, "r²SCAN+rVV10": -1.99, "optB88-vdW": -1.99, "BEEF-vdW": -1.96}, {"member": "R–OH → RO* + H*", "note": "Protons moved as it relaxed. In each cell the molecules have given none to the face, where by the equation they give 2. The values are of the relaxed structure.", "rev-vdW-DF2": -1.99, "r²SCAN+rVV10": -2.0, "optB88-vdW": -2.0, "BEEF-vdW": -1.97}, {"member": "R–PO(OH)₂ → RPO₃H* + H*", "note": "Protons moved as it relaxed. In each cell the molecules have given none to the face, where by the equation they give 2. The values are of the relaxed structure.", "rev-vdW-DF2": -2.03, "r²SCAN+rVV10": -2.05, "optB88-vdW": -2.04, "BEEF-vdW": -2.03}, {"member": "R–SH → RS* + H*", "note": "Protons moved as it relaxed. In each cell the molecules have given none to the face, where by the equation they give 2. The values are of the relaxed structure.", "rev-vdW-DF2": -1.84, "r²SCAN+rVV10": -1.86, "optB88-vdW": -1.84, "BEEF-vdW": -1.83}, {"member": "R–SO₃H → RSO₃* + H*", "note": "Protons moved as it relaxed. In each cell the molecules have given 1 to the face, where by the equation they give 2. The values are of the relaxed structure.", "rev-vdW-DF2": -0.71, "r²SCAN+rVV10": -0.68, "optB88-vdW": -0.71, "BEEF-vdW": -0.65}], "agreement": {"margin": 0.3, "all methods": {"on_each_member's_sign": {"agree": 6, "disagree": 0}, "on_each_pair's_order": {"agree": 5, "disagree": 0, "too_close_to_tell": 10}}, "r²SCAN+rVV10 against rev-vdW-DF2": {"on_each_member's_sign": {"agree": 6, "disagree": 0}, "on_each_pair's_order": {"agree": 5, "disagree": 0, "too_close_to_tell": 10}, "mean_difference": -0.0117, "mean_absolute_difference_as_percent_of_the_mean_size": 1.2, "mean_absolute_difference_in_changes_between_members_as_percent_of_their_mean_size": 6.6}, "optB88-vdW against rev-vdW-DF2": {"on_each_member's_sign": {"agree": 6, "disagree": 0}, "on_each_pair's_order": {"agree": 5, "disagree": 0, "too_close_to_tell": 10}, "mean_difference": -0.005, "mean_absolute_difference_as_percent_of_the_mean_size": 0.3, "mean_absolute_difference_in_changes_between_members_as_percent_of_their_mean_size": 1.3}, "BEEF-vdW against rev-vdW-DF2": {"on_each_member's_sign": {"agree": 6, "disagree": 0}, "on_each_pair's_order": {"agree": 5, "disagree": 0, "too_close_to_tell": 10}, "mean_difference": 0.0217, "mean_absolute_difference_as_percent_of_the_mean_size": 1.2, "mean_absolute_difference_in_changes_between_members_as_percent_of_their_mean_size": 5.2}}}]}